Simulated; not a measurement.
{"series": "Reactions of Ru(C6H6) in the gas: oxidative addition", "what_changes": "the other molecule", "about": "These values are gathered from the members' own records, and the series may have further members that aren't given here. A pair of members is compared in the methods that have both. The methods disagree on it if two put it in opposite orders, each by more than any stated margin, and it's otherwise too close to tell if one is within that margin. Signs are counted likewise. A percentage is null where the mean size is within the margin. Agreement between methods doesn't show that they're right.", "quantities": [{"quantity": "the reaction's enthalpy at 298 K, in kJ/mol", "methods_and_checks": ["Single points in def2-TZVPD in PySCF, on ωB97X-D3(BJ) structures (or in a few cases ωB97X-V's) that the learned potential OrbMol-v2 proposed, with harmonic thermal terms. Each is one reaction of free molecules in the gas, which was listed by rule, and the pair may react faster in another way. Against measurements on small molecules, ωB97M-V missed three of our five marks. Its reaction enthalpies are off by 7 kJ/mol on average (8%) in 27 cases with no transition metal, which passed, and by 20 (24%) in 14 with one, which missed. Its 16 rates of abstraction are off threefold on average, which passed. Its 12 other rates are off twentyfold, and their changes between like cases by 106%, which missed. The worst are its only two of transition metals: Ti(NMe2)4 with NH3 is ten million times too slow, for no known reason, and Fe(CO)4 with H2, which changes spin, 20,000 times too fast. Its 20 activation energies are off by 7 kJ/mol (42%), which missed. In that order CCSD(T), which lacks that Ti case, is off by 6%, 16%, elevenfold, eightfold and 21%. Four more cases have no calculated rate. Nearly all the rates are of silanes and germanes, and none is of Mo, W, Ru, Rh or Ir, nor of an exchange between centres, a silylation, an addition to an oxo or a transfer of O."], "members": [{"member": "Ru(C6H6) + CH3CH2I → Ru(C2H5)(C6H6)I (C6H6 is benzene, C6H6) (Ru(C6H6) as a triplet)", "note": "Its own record has doubts.", "ωB97M-V": -287.0, "PW6B95-D3(BJ)": -290.1, "PBE0-D3(BJ)": -292.6, "r²SCAN-D4": -315.3}, {"member": "Ru(C6H6) + CH3OH → RuH(C6H6)(CH3O) (C6H6 is benzene, C6H6) (Ru(C6H6) as a triplet)", "note": "Its own record has doubts.", "ωB97M-V": -143.6, "PW6B95-D3(BJ)": -147.0, "PBE0-D3(BJ)": -148.7, "r²SCAN-D4": -193.8}, {"member": "Ru(C6H6) + CH4 → RuH(C6H6)(CH3) (C6H6 is benzene, C6H6) (Ru(C6H6) as a triplet)", "note": "Its own record has doubts.", "ωB97M-V": -67.8, "PW6B95-D3(BJ)": -63.4, "PBE0-D3(BJ)": -71.4, "r²SCAN-D4": -98.3}, {"member": "Ru(C6H6) + Cl2 → Ru(C6H6)Cl2 (C6H6 is benzene, C6H6) (Ru(C6H6) as a triplet)", "note": "Its own record has doubts.", "ωB97M-V": -483.7, "PW6B95-D3(BJ)": -489.0, "PBE0-D3(BJ)": -491.2, "r²SCAN-D4": -529.7}, {"member": "Ru(C6H6) + GeH4 → RuH(C6H6)(GeH3) (C6H6 is benzene, C6H6) (Ru(C6H6) as a triplet)", "note": "Its own record has doubts. ", "ωB97M-V": -170.6, "PW6B95-D3(BJ)": -169.1, "PBE0-D3(BJ)": -176.3, "r²SCAN-D4": -195.4}, {"member": "Ru(C6H6) + H2 → RuH2(C6H6) (C6H6 is benzene, C6H6) (Ru(C6H6) as a triplet)", "note": "Its own record has doubts.", "ωB97M-V": -126.2, "PW6B95-D3(BJ)": -119.1, "PBE0-D3(BJ)": -127.5, "r²SCAN-D4": -147.3}, {"member": "Ru(C6H6) + H2O → RuH(C6H6)(OH) (C6H6 is benzene, C6H6) (Ru(C6H6) as a triplet)", "note": "Its own record has doubts.", "ωB97M-V": -141.0, "PW6B95-D3(BJ)": -141.6, "PBE0-D3(BJ)": -142.5, "r²SCAN-D4": -184.2}, {"member": "Ru(C6H6) + H2S → RuH(C6H6)(SH) (C6H6 is benzene, C6H6) (Ru(C6H6) as a triplet)", "note": "Its own record has doubts.", "ωB97M-V": -218.1, "PW6B95-D3(BJ)": -224.2, "PBE0-D3(BJ)": -230.8, "r²SCAN-D4": -263.1}, {"member": "Ru(C6H6) + HBr → RuH(C6H6)Br (C6H6 is benzene, C6H6) (Ru(C6H6) as a triplet)", "note": "Its own record has doubts.", "ωB97M-V": -237.2, "PW6B95-D3(BJ)": -240.3, "PBE0-D3(BJ)": -243.2, "r²SCAN-D4": -271.8}, {"member": "Ru(C6H6) + HCl → RuH(C6H6)Cl (C6H6 is benzene, C6H6) (Ru(C6H6) as a triplet)", "note": "Its own record has doubts.", "ωB97M-V": -218.2, "PW6B95-D3(BJ)": -220.7, "PBE0-D3(BJ)": -222.9, "r²SCAN-D4": -254.7}, {"member": "Ru(C6H6) + HF → RuH(C6H6)F (C6H6 is benzene, C6H6) (Ru(C6H6) as a triplet)", "note": "Its own record has doubts.", "ωB97M-V": -151.9, "PW6B95-D3(BJ)": -152.4, "PBE0-D3(BJ)": -150.3, "r²SCAN-D4": -193.8}, {"member": "Ru(C6H6) + HI → RuH(C6H6)I (C6H6 is benzene, C6H6) (Ru(C6H6) as a triplet)", "note": "Its own record has doubts.", "ωB97M-V": -248.9, "PW6B95-D3(BJ)": -253.9, "PBE0-D3(BJ)": -257.9, "r²SCAN-D4": -283.7}, {"member": "Ru(C6H6) + N2H4 → Ru(C6H6)(NH2)2 (C6H6 is benzene, C6H6) (Ru(C6H6) as a triplet)", "note": "Its own record has doubts.", "ωB97M-V": -302.8, "PW6B95-D3(BJ)": -312.7, "PBE0-D3(BJ)": -314.3, "r²SCAN-D4": -367.5}, {"member": "Ru(C6H6) + NH3 → RuH(C6H6)(NH2) (C6H6 is benzene, C6H6) (Ru(C6H6) as a triplet)", "note": "Its own record has doubts.", "ωB97M-V": -149.8, "PW6B95-D3(BJ)": -151.3, "PBE0-D3(BJ)": -156.1, "r²SCAN-D4": -192.7}, {"member": "Ru(C6H6) + PH3 → RuH(C6H6)(PH2) (C6H6 is benzene, C6H6) (Ru(C6H6) as a triplet)", "note": "Its own record has doubts.", "ωB97M-V": -197.6, "PW6B95-D3(BJ)": -206.2, "PBE0-D3(BJ)": -217.0, "r²SCAN-D4": -250.8}, {"member": "Ru(C6H6) + SiH2Cl2 → Ru(SiH2Cl)(C6H6)Cl (C6H6 is benzene, C6H6) (Ru(C6H6) as a triplet)", "note": "Its own record has doubts. ", "ωB97M-V": -189.4, "PW6B95-D3(BJ)": -195.5, "PBE0-D3(BJ)": -199.3, "r²SCAN-D4": -221.7}, {"member": "Ru(C6H6) + SiH2Cl2 → RuH(SiHCl2)(C6H6) (C6H6 is benzene, C6H6) (Ru(C6H6) as a triplet)", "note": "Its own record has doubts.", "ωB97M-V": -239.9, "PW6B95-D3(BJ)": -241.6, "PBE0-D3(BJ)": -247.2, "r²SCAN-D4": -269.5}, {"member": "Ru(C6H6) + SiHCl3 → RuH(SiCl3)(C6H6) (C6H6 is benzene, C6H6) (Ru(C6H6) as a triplet)", "note": "Its own record has doubts.", "ωB97M-V": -243.8, "PW6B95-D3(BJ)": -245.5, "PBE0-D3(BJ)": -250.8, "r²SCAN-D4": -272.2}], "agreement": {"margin": 4.0, "all methods": {"on_each_member's_sign": {"agree": 18, "disagree": 0}, "on_each_pair's_order": {"agree": 141, "disagree": 0, "too_close_to_tell": 12}}, "PW6B95-D3(BJ) against ωB97M-V": {"on_each_member's_sign": {"agree": 18, "disagree": 0}, "on_each_pair's_order": {"agree": 148, "disagree": 0, "too_close_to_tell": 5}, "mean_difference": -2.56, "mean_absolute_difference_as_percent_of_the_mean_size": 1.9, "mean_absolute_difference_in_changes_between_members_as_percent_of_their_mean_size": 4.9}, "PBE0-D3(BJ) against ωB97M-V": {"on_each_member's_sign": {"agree": 18, "disagree": 0}, "on_each_pair's_order": {"agree": 147, "disagree": 0, "too_close_to_tell": 6}, "mean_difference": -6.81, "mean_absolute_difference_as_percent_of_the_mean_size": 3.3, "mean_absolute_difference_in_changes_between_members_as_percent_of_their_mean_size": 5.4}, "r²SCAN-D4 against ωB97M-V": {"on_each_member's_sign": {"agree": 18, "disagree": 0}, "on_each_pair's_order": {"agree": 141, "disagree": 0, "too_close_to_tell": 12}, "mean_difference": -38.2, "mean_absolute_difference_as_percent_of_the_mean_size": 18.0, "mean_absolute_difference_in_changes_between_members_as_percent_of_their_mean_size": 13.3}}}, {"quantity": "the enthalpy of the fastest path's highest saddle over the free reactants at 298 K, in kJ/mol", "methods_and_checks": ["Single points in def2-TZVPD in PySCF, on ωB97X-D3(BJ) structures (or in a few cases ωB97X-V's) that the learned potential OrbMol-v2 proposed, with harmonic thermal terms. Each is one reaction of free molecules in the gas, which was listed by rule, and the pair may react faster in another way. Against measurements on small molecules, ωB97M-V missed three of our five marks. Its reaction enthalpies are off by 7 kJ/mol on average (8%) in 27 cases with no transition metal, which passed, and by 20 (24%) in 14 with one, which missed. Its 16 rates of abstraction are off threefold on average, which passed. Its 12 other rates are off twentyfold, and their changes between like cases by 106%, which missed. The worst are its only two of transition metals: Ti(NMe2)4 with NH3 is ten million times too slow, for no known reason, and Fe(CO)4 with H2, which changes spin, 20,000 times too fast. Its 20 activation energies are off by 7 kJ/mol (42%), which missed. In that order CCSD(T), which lacks that Ti case, is off by 6%, 16%, elevenfold, eightfold and 21%. Four more cases have no calculated rate. Nearly all the rates are of silanes and germanes, and none is of Mo, W, Ru, Rh or Ir, nor of an exchange between centres, a silylation, an addition to an oxo or a transfer of O."], "members": [{"member": "Ru(C6H6) + CH3OH → RuH(C6H6)(CH3O) (C6H6 is benzene, C6H6) (Ru(C6H6) as a triplet)", "note": "Its own record has doubts.", "ωB97M-V": 4.0, "PW6B95-D3(BJ)": 0.0, "PBE0-D3(BJ)": -2.4, "r²SCAN-D4": -34.2}, {"member": "Ru(C6H6) + H2O → RuH(C6H6)(OH) (C6H6 is benzene, C6H6) (Ru(C6H6) as a triplet)", "note": "Its own record has doubts.", "ωB97M-V": 31.6, "PW6B95-D3(BJ)": 27.5, "PBE0-D3(BJ)": 24.9, "r²SCAN-D4": -5.0}, {"member": "Ru(C6H6) + H2S → RuH(C6H6)(SH) (C6H6 is benzene, C6H6) (Ru(C6H6) as a triplet)", "note": "Its own record has doubts.", "ωB97M-V": -79.7, "PW6B95-D3(BJ)": -82.7, "PBE0-D3(BJ)": -91.9, "r²SCAN-D4": -107.1}, {"member": "Ru(C6H6) + NH3 → RuH(C6H6)(NH2) (C6H6 is benzene, C6H6) (Ru(C6H6) as a triplet)", "note": "Its own record has doubts.", "ωB97M-V": 19.4, "PW6B95-D3(BJ)": 16.1, "PBE0-D3(BJ)": 5.4, "r²SCAN-D4": -26.8}], "agreement": {"margin": 4.0, "all methods": {"on_each_member's_sign": {"agree": 1, "disagree": 2, "too_close_to_tell": 1}, "on_each_pair's_order": {"agree": 6, "disagree": 0}}, "PW6B95-D3(BJ) against ωB97M-V": {"on_each_member's_sign": {"agree": 3, "disagree": 0, "too_close_to_tell": 1}, "on_each_pair's_order": {"agree": 6, "disagree": 0}, "mean_difference": -3.6, "mean_absolute_difference_as_percent_of_the_mean_size": 10.7, "mean_absolute_difference_in_changes_between_members_as_percent_of_their_mean_size": 1.1}, "PBE0-D3(BJ) against ωB97M-V": {"on_each_member's_sign": {"agree": 3, "disagree": 0, "too_close_to_tell": 1}, "on_each_pair's_order": {"agree": 6, "disagree": 0}, "mean_difference": -9.83, "mean_absolute_difference_as_percent_of_the_mean_size": 29.2, "mean_absolute_difference_in_changes_between_members_as_percent_of_their_mean_size": 8.1}, "r²SCAN-D4 against ωB97M-V": {"on_each_member's_sign": {"agree": 1, "disagree": 2, "too_close_to_tell": 1}, "on_each_pair's_order": {"agree": 6, "disagree": 0}, "mean_difference": -37.1, "mean_absolute_difference_as_percent_of_the_mean_size": 110.2, "mean_absolute_difference_in_changes_between_members_as_percent_of_their_mean_size": 16.6}}}]}